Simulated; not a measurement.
{"material": "I4/mcm Ni₂B(101) on Cmc2₁ BaMgF₄(010)", "family": "metals on semiconductors and insulators", "design": {"substrate": "BaMgF4", "film": "Ni2B", "fit": 1}, "method": "One abrupt interface between two stoichiometric slabs in vacuum, at 0 K, with the film strained to the substrate. Indices are on the axes of each space group's standard setting. Each crystal was relaxed beforehand in r²SCAN+rVV10 in VASP. The learned potential PET-MAD ranked its faces and endings, and with D3 chose the arrangement, and but for magnetic metals and some other magnets set the film's thinning and inner displacements and each slab's far face, which DFT holds as they are. r²SCAN+rVV10 in our DFT code (PAW, 480 eV, dipole correction) relaxed up to 6 Å on each side of the interface, and the same atoms of each slab alone, for up to three pairs of endings. The values are those of the pair with the highest work of separation less the cost of its two cuts, which is the potential's less what the bare slabs gain in DFT. Band edges are those of the unstrained bulk crystals in HSE06, plus any spin–orbit shift from r²SCAN in VASP, lined up by the atoms' potentials in each slab's middle, and followed to the interface along any field there.", "check_against_measurements": {"summary": "The barriers were compared with published measurements on 249 pairs, whatever face was measured and with a pair's two barriers related by its measured gap, and were 0.45 eV off for electrons and 0.53 for holes (root mean square), with the largest misses on wide gaps. Their differences between two substrates under one metal beat predicting none, though for electrons only narrowly without the gaps of over 5 eV, but those between two metals on one substrate didn't: they were 0.44 eV off against 0.38, though 70% of those measured at 0.2 eV or more had the right sign. The works were compared with those of 62 pairs, mostly from liquid drops on ceramics or glass and then raised by 28% (the median by which the solid metals' calculated surface energies exceed their liquids' measured surface tensions), and were 0.76 J/m² too high on average, most of all on nitrides, SiC and diamond, and their differences were worse than predicting none (1.04 against 0.54 J/m²). The dipole is unchecked. Where two metals' barriers were calculated to differ by 0.65 eV or more, the measured difference was typically a third of that, so a ranking of metals is the calculation's, and may not hold in real contacts. The 25 electron barriers that were calculated at 0.6 eV or less, with 1.5 eV or more for holes, were 0.5 eV too low on average. About a fifth of the library was added after this comparison: most of its magnets, ordered alloys and semimetals, every crystal of over 24 atoms, and those with Pr, Nd or a noble gas. Eleven electron barriers with those metals, seven of them Cr's, were then 0.77 eV off, or 0.43 without Cr on BN, which was 2.2 eV too low. Three more were stopped unfinished.", "properties": {"electron barrier": {"bar": "missed, with an error in a change of substrate of 0.63 eV, against a bar of 0.40 and 1.31 for predicting no change", "least_change_taken_as_resolved": "0.65 eV"}, "hole barrier": {"bar": "missed, with an error in a change of substrate of 0.80 eV, against a bar of 0.40 and 1.71 for predicting no change", "least_change_taken_as_resolved": "0.8 eV"}}, "failed": {"a barrier's change between two metals on one substrate": "an error of 0.44 eV, against a bar of 0.40 and 0.38 for predicting no change", "work of separation": "an error in a change of 1.04 J/m², against a bar of 0.45 and 0.54 for predicting no change"}}, "known_limit": "Against measurements of liquid metals on crystals with a gap, this method's works of separation did worse than predicting no change. They are those of ideal, clean faces, and can be many times the measured ones, above all on diamond, SiC and nitrides. Our DFT code often warns that a k-mesh, which is shifted off Γ, lacks the crystal's symmetry. For 107 bulk crystals with that warning, the HSE06 gaps were within 0.1 eV of VASP's. Its effect on the slabs is untested.", "warnings": ["Nothing tests how far the two crystals would react in time, or whether this interface could be grown. Other faces, endings or oxygen contents can give very different values."], "substrate": {"formula": "BaMgF4", "space_group": "Cmc2_1", "lattice_lengths_A": [4.108, 14.245, 5.765], "face": "(010)", "cells_in_the_ending": 1, "outer_planes_before_relaxing": "F, F at 0.4 Å, Ba at 0.7 Å, MgF at 1.6 Å", "on_the_relaxed_bare_face": "each element's outermost atom lies at a depth of 0.0 Å for F, 0.9 Å for Ba and 1.4 Å for Mg", "hse06_gap_eV": 9.46, "r2scan_rvv10_gap_without_spin_orbit_coupling_eV": 8.11, "spin_orbit_coupling_included": true, "bare_ionisation_energy_eV": 10.08, "bare_electron_affinity_eV": 0.61}, "film": {"formula": "Ni2B", "space_group": "I4/mcm", "lattice_lengths_A": [4.922, 4.922, 4.195], "face": "(101)", "cells_in_the_ending": 1, "outer_planes_before_relaxing": "NiB, Ni at 0.5 Å, NiB at 1.7 Å, Ni at 2.1 Å", "on_the_relaxed_bare_face": "each element's outermost atom lies at a depth of 0.0 Å for Ni and 0.3 Å for B", "note": "The lattice lengths are the unstrained crystal's, and the bare levels the strained film's.", "bare_work_function_eV": 4.97}, "fit": "3 cells of Ni₂B(101) on 2 of BaMgF₄(010), with [1-1-1] along [100], in 47.4 Å² and 135 atoms; the film is strained by +3.5% and −4.2% in the plane and +0.5% along its normal", "values": {"electron_barrier_eV": 3.25, "hole_barrier_eV": 6.21, "work_of_separation_J_per_m2": 0.6, "shortest_distance_across_A": 2.04, "interface_dipole_eV": 1.1}, "standard_errors": {}, "definitions": {"electron_barrier_eV": "The substrate's conduction edge less the Fermi level.", "hole_barrier_eV": "The Fermi level less the substrate's valence edge.", "work_of_separation_J_per_m2": "The energy to part the interface into two relaxed slabs, with the film still strained.", "shortest_distance_across_A": "The shortest distance between an atom of the substrate and one of the film.", "interface_dipole_eV": "How far joining raises the film's levels against the substrate's, from where a common vacuum level puts them."}, "search": ["the learned potential PET-MAD, with D3's dispersion, relaxed 32 placings, and has a work of separation of 0.71 J/m² for this one", "BaMgF₄ ends, before relaxing and in one cell of its face, in F, F at 0.4 Å, Ba at 0.7 Å, MgF at 1.6 Å", "Ni₂B ends, before relaxing and in one cell of its face, in NiB, Ni at 0.5 Å, NiB at 1.7 Å, Ni at 2.1 Å"], "other_endings": [], "bonding": "shortest distance across 2.04 Å (Ni–F, the film's atom first); contacts within 1.17 times their covalent radii and 0.7 Å of both atoms' shortest: Ni–F 2.1 per nm² at 2.04 Å, B–Ba 2.1 per nm² at 3.26 Å, Ni–Ba 4.2 per nm² at 3.42–3.95 Å", "structure": {"cell_A": [[4.108, 0.0, 0.0], [0.0, 11.529, 0.0], [0.0, 0.0, 44.8]], "symbols": "F F Ba Mg F F F F Mg Ba F F F F Ba Mg F F F F Mg Ba F F F F Ba Mg F F F F Mg Ba F F F F Ba Mg F F F F Mg Ba F F F F Ba Mg F F F F Mg Ba F F F F Ba Mg F F F F Mg Ba F F Ni B Ni Ni B Ni Ni B Ni Ni B Ni Ni B Ni Ni B Ni Ni B Ni Ni B Ni Ni B Ni Ni B Ni Ni B Ni Ni B Ni Ni B Ni Ni B Ni Ni B Ni Ni B Ni Ni B Ni Ni B Ni Ni B Ni Ni B Ni Ni B Ni", "substrate_atoms": 72, "positions_from_the_learned_potential_A": [[2.05, 4.31, 6.53], [2.05, 1.43, 6.91], [4.11, 2.89, 7.39], [2.06, 5.61, 7.97], [4.11, 5.57, 8.14], [2.05, 3.89, 9.05], [2.05, 0.96, 9.6], [0.0, 2.66, 10.43], [2.06, 2.69, 10.57], [0.0, 5.75, 11.4], [2.05, 4.2, 11.76], [2.05, 1.51, 12.13], [0.0, 4.4, 13.65], [4.11, 1.32, 14.02], [2.05, 2.87, 14.38], [0.0, 5.57, 15.2], [2.05, 5.54, 15.33], [0.0, 3.82, 16.13], [0.0, 0.94, 16.77], [2.05, 2.66, 17.57], [0.0, 2.69, 17.7], [2.05, 5.75, 18.52], [0.0, 4.2, 18.88], [4.11, 1.51, 19.25], [2.05, 4.4, 20.77], [2.05, 1.32, 21.14], [4.11, 2.88, 21.45], [2.06, 5.58, 22.32], [0.0, 5.56, 22.48], [2.04, 3.84, 23.3], [2.04, 0.99, 23.85], [4.1, 2.64, 24.8], [2.04, 2.68, 24.89], [0.09, 5.66, 25.48], [2.13, 4.25, 25.93], [1.99, 1.37, 26.36], [2.05, 10.08, 6.53], [2.05, 7.2, 6.91], [4.11, 8.66, 7.39], [2.06, 11.37, 7.97], [4.11, 11.34, 8.14], [2.05, 9.65, 9.05], [2.05, 6.73, 9.6], [0.0, 8.43, 10.43], [2.06, 8.46, 10.57], [0.0, 11.52, 11.4], [2.05, 9.96, 11.76], [2.05, 7.28, 12.13], [0.0, 10.16, 13.65], [4.11, 7.08, 14.02], [2.05, 8.63, 14.38], [0.0, 11.33, 15.2], [2.05, 11.3, 15.33], [0.0, 9.58, 16.13], [0.0, 6.7, 16.77], [2.05, 8.42, 17.57], [0.0, 8.45, 17.7], [2.05, 11.52, 18.52], [0.0, 9.96, 18.88], [4.11, 7.28, 19.25], [2.05, 10.16, 20.77], [2.05, 7.08, 21.14], [4.11, 8.63, 21.46], [2.05, 11.34, 22.31], [4.1, 11.3, 22.46], [2.07, 9.69, 23.43], [2.06, 6.81, 23.86], [0.01, 8.48, 24.87], [2.06, 8.48, 24.98], [4.01, 11.46, 25.49], [1.91, 9.99, 26.21], [2.22, 7.14, 26.38], [0.92, 8.01, 38.27], [0.66, 10.06, 38.04], [2.78, 9.62, 37.88], [1.56, 11.38, 36.8], [3.63, 10.87, 36.54], [0.67, 9.11, 36.2], [2.68, 9.63, 35.15], [3.82, 7.83, 34.91], [0.44, 11.2, 34.65], [0.6, 9.14, 33.56], [2.68, 8.66, 33.31], [2.46, 10.71, 33.04], [0.37, 11.26, 31.94], [1.51, 9.46, 31.69], [3.6, 9.0, 31.46], [2.42, 10.78, 30.37], [0.41, 10.3, 30.03], [1.54, 8.5, 29.84], [3.58, 9.03, 28.78], [3.42, 11.02, 28.61], [1.42, 10.49, 28.26], [2.29, 4.16, 38.27], [2.03, 6.21, 38.04], [0.04, 5.77, 37.88], [2.93, 7.53, 36.8], [0.89, 7.03, 36.54], [2.04, 5.26, 36.2], [4.05, 5.78, 35.15], [1.08, 3.99, 34.91], [1.81, 7.36, 34.65], [1.97, 5.29, 33.56], [4.05, 4.82, 33.31], [3.83, 6.87, 33.04], [1.73, 7.41, 31.97], [2.86, 5.6, 31.72], [0.84, 5.15, 31.46], [3.72, 6.93, 30.39], [1.72, 6.45, 30.08], [2.88, 4.66, 29.82], [0.78, 5.21, 28.79], [0.53, 7.21, 28.63], [2.62, 6.81, 28.29], [3.66, 0.32, 38.27], [3.4, 2.37, 38.04], [1.41, 1.93, 37.88], [0.19, 3.69, 36.8], [2.26, 3.19, 36.54], [3.41, 1.42, 36.2], [1.31, 1.94, 35.15], [2.45, 0.14, 34.91], [3.18, 3.52, 34.65], [3.34, 1.45, 33.56], [1.31, 0.98, 33.31], [1.09, 3.03, 33.04], [3.11, 3.55, 31.96], [0.13, 1.76, 31.69], [2.23, 1.29, 31.44], [1.01, 3.08, 30.42], [3.06, 2.57, 30.04], [0.19, 0.83, 29.76], [2.22, 1.38, 28.57], [1.91, 3.41, 28.63], [4.02, 2.98, 28.34]], "relaxed_positions_A": [[2.05, 4.31, 6.53], [2.05, 1.43, 6.91], [4.11, 2.89, 7.39], [2.06, 5.61, 7.97], [4.11, 5.57, 8.14], [2.05, 3.89, 9.05], [2.05, 0.96, 9.6], [0.0, 2.66, 10.43], [2.06, 2.69, 10.57], [0.0, 5.75, 11.4], [2.05, 4.2, 11.76], [2.05, 1.51, 12.13], [0.0, 4.4, 13.65], [4.11, 1.32, 14.02], [2.05, 2.87, 14.38], [0.0, 5.57, 15.2], [2.05, 5.54, 15.33], [0.0, 3.82, 16.13], [0.0, 0.94, 16.77], [2.05, 2.66, 17.57], [0.0, 2.69, 17.7], [2.05, 5.75, 18.52], [0.0, 4.2, 18.88], [4.11, 1.51, 19.25], [2.05, 4.4, 20.77], [2.05, 1.32, 21.14], [4.11, 2.86, 21.51], [2.06, 5.57, 22.33], [0.0, 5.55, 22.47], [2.04, 3.8, 23.24], [2.04, 0.98, 23.84], [4.1, 2.64, 24.71], [2.04, 2.68, 24.85], [0.1, 5.69, 25.55], [2.15, 4.28, 25.85], [1.97, 1.41, 26.33], [2.05, 10.08, 6.53], [2.05, 7.2, 6.91], [4.11, 8.66, 7.39], [2.06, 11.37, 7.97], [4.11, 11.34, 8.14], [2.05, 9.65, 9.05], [2.05, 6.73, 9.6], [0.0, 8.43, 10.43], [2.06, 8.46, 10.57], [0.0, 11.52, 11.4], [2.05, 9.96, 11.76], [2.05, 7.28, 12.13], [0.0, 10.16, 13.65], [4.11, 7.08, 14.02], [2.05, 8.63, 14.38], [0.0, 11.33, 15.2], [2.05, 11.3, 15.33], [0.0, 9.58, 16.13], [0.0, 6.7, 16.77], [2.05, 8.42, 17.57], [0.0, 8.45, 17.7], [2.05, 11.52, 18.52], [0.0, 9.96, 18.88], [4.11, 7.28, 19.25], [2.05, 10.16, 20.77], [2.05, 7.08, 21.14], [4.11, 8.62, 21.53], [2.05, 11.33, 22.32], [4.11, 11.29, 22.44], [2.08, 9.64, 23.36], [2.06, 6.79, 23.86], [0.02, 8.46, 24.79], [2.07, 8.48, 24.95], [4.02, 11.49, 25.54], [1.93, 10.02, 26.13], [2.23, 7.17, 26.39], [0.91, 8.05, 38.36], [0.65, 10.1, 38.13], [2.78, 9.66, 37.97], [1.55, 11.42, 36.89], [3.63, 10.92, 36.63], [0.67, 9.15, 36.29], [2.68, 9.67, 35.24], [3.82, 7.87, 34.99], [0.43, 11.25, 34.74], [0.59, 9.18, 33.65], [2.68, 8.71, 33.4], [2.45, 10.76, 33.13], [0.36, 11.29, 32.03], [1.51, 9.49, 31.8], [3.59, 9.03, 31.54], [2.4, 10.81, 30.47], [0.39, 10.33, 30.13], [1.53, 8.53, 29.94], [3.57, 9.06, 28.86], [3.4, 11.05, 28.7], [1.39, 10.52, 28.36], [2.28, 4.21, 38.36], [2.02, 6.26, 38.13], [0.04, 5.82, 37.97], [2.92, 7.58, 36.89], [0.89, 7.07, 36.63], [2.04, 5.31, 36.29], [4.05, 5.83, 35.24], [1.08, 4.03, 34.99], [1.8, 7.4, 34.74], [1.96, 5.34, 33.65], [4.05, 4.86, 33.4], [3.82, 6.91, 33.13], [1.72, 7.44, 32.06], [2.87, 5.63, 31.81], [0.85, 5.18, 31.54], [3.71, 6.96, 30.48], [1.71, 6.48, 30.16], [2.87, 4.7, 29.91], [0.78, 5.24, 28.87], [0.53, 7.24, 28.73], [2.61, 6.83, 28.37], [3.65, 0.36, 38.36], [3.39, 2.41, 38.13], [1.41, 1.97, 37.97], [0.18, 3.73, 36.89], [2.26, 3.23, 36.63], [3.41, 1.46, 36.29], [1.31, 1.98, 35.24], [2.45, 0.19, 34.99], [3.17, 3.56, 34.74], [3.33, 1.49, 33.65], [1.31, 1.02, 33.4], [1.08, 3.07, 33.13], [3.1, 3.59, 32.04], [0.13, 1.79, 31.79], [2.23, 1.33, 31.53], [1.01, 3.11, 30.5], [3.06, 2.61, 30.13], [0.19, 0.86, 29.87], [2.21, 1.41, 28.7], [1.92, 3.44, 28.7], [4.03, 2.99, 28.42]], "largest_force_eV_per_A": 0.068}, "run_times": ["structure search with the learned potential PET-MAD and D3 (135 atoms): 158 s on 16 vCPUs (Intel Xeon).", "r²SCAN+rVV10 potentials and edges of a bulk crystal in our DFT code (12 atoms): 6 s on 16 vCPUs (AMD EPYC).", "HSE06 band edges of a bulk crystal in our DFT code (12 atoms): 13 s on 16 vCPUs (AMD EPYC).", "r²SCAN+rVV10 relaxation of a slab in our DFT code, 3 runs (63 to 135 atoms): 106 to 471 s each on 16 vCPUs (Intel Xeon).", "r²SCAN+rVV10 single point of a slab in our DFT code, 3 runs (63 to 135 atoms): 55 to 443 s each on 16 vCPUs (AMD EPYC, Intel Xeon)."]}